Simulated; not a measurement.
{"series": "N₂ molecules in amorphous In–Ga–Zn oxides with Ga:Zn = 1:1", "what_changes": "In's share of the cations, and the rate of cooling where the members' names differ in it", "about": "These values are gathered from the members' own records, and the series may have further members that aren't given here. A pair of members is compared in the methods that have both. The methods disagree on it if two put it in opposite orders, each by more than any stated margin, and it's otherwise too close to tell if one is within that margin. Signs are counted likewise. A percentage is null where the mean size is within the margin. Agreement between methods doesn't show that they're right.", "quantities": [{"quantity": "the mean over sites of the barrier of the lowest hop found at charge 0 (N₂ moves to another place), in eV", "methods_and_checks": ["Plane-wave PAW DFT in our DFT code, in periodic amorphous cells of about 72 metal atoms that a learned potential quenched and r²SCAN relaxed. r²SCAN found the structures, and the hybrids are single points there. DD-PBE0 has 1/ε∞ of exact exchange, and HISS is a double range-separated hybrid. Each site is an O that was chosen beside its cell's widest void. \"HSE06, relaxed\" is no single point, but has each structure converged again in HSE06. At each charge DFT relaxed starting structures about the site. Where a first round of those gave a form of the wanted sort, with an even number of electrons, a learned potential proposed more. The lowest form of that sort was taken, which needn't be the lowest in the cell. Where hops were searched, it then settled, step by step, into any lower minimum that it reaches with its charge kept, either over less than 0.2 eV or, if that minimum is no hop away, by a way no higher than its lowest hop. The film wasn't annealed about it. Only whole, neutral N₂ was searched. The first starts lay within about 3.5 Å of the chosen O, and were followed wherever they relaxed to. No dispersion correction was added, which would lower a molecule's energy in the film. Its turning and rattling are treated as harmonic vibrations, which is crude in a wide void. A hop moves the defect by over 1.5 Å, or changes which anions are bonded to each other. It keeps its charge all the way, and in r²SCAN has a barrier back of at least 0.15 eV. Ways on which the charge leaves for a band weren't aimed at, and don't count. A hop may only cross the void that it's in, and leaving that can take several times as much, so the lowest doesn't show how mobile it is. It starts beside its cell's widest void, so the barriers to leaving that are probably higher than those between narrower places. A hop's barrier is r²SCAN's highest saddle over the start, with no zero-point energy or correction for images. Where it has several, those within 0.1 eV of that one were tested too, and some lower ones, as where its prefactor is large. Its rate adds the waiting time over any of them that lengthens the wait by a quarter or more in some method. An untested one may still be the slowest. A rate is along that one way, and counts no time in any minimum but the start. A hop's end may fall further. A single hop may be undone, so these aren't the activation energies of diffusion. A hop is a site's lowest of its sort in r²SCAN, even where the defect would sooner ionise. A site has no value where none of that sort was converged, and may have none where its search suggests a lower one, so those that have one needn't be typical. Nor has it one in a method in which the hop is shallow, with a filled level at its start or a counted saddle over the conduction edge or within 0.3 eV of it. Of a site's hops that end with the same sort of bonds among anions, only the lowest counts, and none does where a lower way was left unjoined. Two sites that lead to one form and hop count once. The methods share their sites, so they can agree on a difference that is only the sites' scatter. At 14 sites of seven such defects in two compositions, r²SCAN's search was repeated with about twice the starts and paths. Two, of F and Cl in an O's place, found lower starts and hadn't ended. Of the others' 14 lowest barriers, eight stayed within 0.05 eV, and six fell, by 3 to 23%, so a lower hop is often missed. Converged again in cells four times as large, in r²SCAN at the lower cutoff, 13 barriers moved by 0.06 eV (root mean square; 4% of their mean), and one of them by about 20%. Another, which moves 26 atoms, didn't converge there. At the same structures, 94 r²SCAN barriers, none of them O₂'s, differed in VASP by 0.05 eV (root mean square; 4% of their mean), and the oxide ion's by 9%. Against the RPA at the same structures, 131 barriers of F, Cl, N₂ and the oxide ion differed by 8% in r²SCAN, 4% in HSE06, 5% in DD-PBE0 and 14% in HISS (root mean squares, over their mean of 1.3 eV). These defects' prefactors weren't tested, and nor was the harmonic approximation. We know of no measured barrier or rate that is surely this defect's, so these values are unchecked."], "members": [{"member": "In:Ga:Zn = 0:1:1, cooled at 10 K/ps", "note": "Over 7 of 8 sites, with a standard error of about 0.20.", "r²SCAN": 1.36, "HSE06": 1.4, "DD-PBE0": 1.41, "HISS": 1.46, "HSE06, relaxed": 1.41}, {"member": "In:Ga:Zn = 1:1:1, cooled at 10 K/ps", "note": "Over 8 of 8 sites, with a standard error of about 0.32.", "r²SCAN": 1.63, "HSE06": 1.68, "DD-PBE0": 1.68, "HISS": 1.76, "HSE06, relaxed": 1.67}, {"member": "In:Ga:Zn = 2:1:1, cooled at 10 K/ps", "note": "Over 8 of 8 sites, with a standard error of about 0.41.", "r²SCAN": 1.8, "HSE06": 1.8, "DD-PBE0": 1.79, "HISS": 1.76}, {"member": "In:Ga:Zn = 3:1:1, cooled at 10 K/ps", "note": "Over 7 of 8 sites, with a standard error of about 0.28.", "r²SCAN": 2.26, "HSE06": 2.27, "DD-PBE0": 2.27, "HISS": 2.29, "HSE06, relaxed": 2.26}, {"member": "In:Ga:Zn = 4:1:1, cooled at 10 K/ps", "note": "Over 7 of 7 sites, with a standard error of about 0.26.", "r²SCAN": 1.81, "HSE06": 1.82, "DD-PBE0": 1.82, "HISS": 1.85, "HSE06, relaxed": 1.82}, {"member": "In:Ga:Zn = 10:1:1, cooled at 30 K/ps", "note": "Over 7 of 7 sites, with a standard error of about 0.26.", "r²SCAN": 1.37, "HSE06": 1.31, "DD-PBE0": 1.31, "HISS": 1.28}], "agreement": {"margin": 0.58, "all methods": {"on_each_member's_sign": {"agree": 6, "disagree": 0}, "on_each_pair's_order": {"agree": 2, "disagree": 0, "too_close_to_tell": 13}}, "HSE06 against r²SCAN": {"on_each_member's_sign": {"agree": 6, "disagree": 0}, "on_each_pair's_order": {"agree": 3, "disagree": 0, "too_close_to_tell": 12}, "mean_difference": 0.00833, "mean_absolute_difference_as_percent_of_the_mean_size": 1.7, "mean_absolute_difference_in_changes_between_members_as_percent_of_their_mean_size": null}, "DD-PBE0 against r²SCAN": {"on_each_member's_sign": {"agree": 6, "disagree": 0}, "on_each_pair's_order": {"agree": 3, "disagree": 0, "too_close_to_tell": 12}, "mean_difference": 0.00833, "mean_absolute_difference_as_percent_of_the_mean_size": 1.9, "mean_absolute_difference_in_changes_between_members_as_percent_of_their_mean_size": null}, "HISS against r²SCAN": {"on_each_member's_sign": {"agree": 6, "disagree": 0}, "on_each_pair's_order": {"agree": 2, "disagree": 0, "too_close_to_tell": 13}, "mean_difference": 0.0283, "mean_absolute_difference_as_percent_of_the_mean_size": 4.2, "mean_absolute_difference_in_changes_between_members_as_percent_of_their_mean_size": null}, "HSE06, relaxed against r²SCAN": {"on_each_member's_sign": {"agree": 4, "disagree": 0}, "on_each_pair's_order": {"agree": 2, "disagree": 0, "too_close_to_tell": 4}, "mean_difference": 0.025, "mean_absolute_difference_as_percent_of_the_mean_size": 1.4, "mean_absolute_difference_in_changes_between_members_as_percent_of_their_mean_size": null}}}, {"quantity": "the mean over sites of log10 of the rate per second of the lowest hop found at charge 0 (N₂ moves to another place), at 400 °C", "methods_and_checks": ["Plane-wave PAW DFT in our DFT code, in periodic amorphous cells of about 72 metal atoms that a learned potential quenched and r²SCAN relaxed. r²SCAN found the structures, and the hybrids are single points there. DD-PBE0 has 1/ε∞ of exact exchange, and HISS is a double range-separated hybrid. Each site is an O that was chosen beside its cell's widest void. \"HSE06, relaxed\" is no single point, but has each structure converged again in HSE06. At each charge DFT relaxed starting structures about the site. Where a first round of those gave a form of the wanted sort, with an even number of electrons, a learned potential proposed more. The lowest form of that sort was taken, which needn't be the lowest in the cell. Where hops were searched, it then settled, step by step, into any lower minimum that it reaches with its charge kept, either over less than 0.2 eV or, if that minimum is no hop away, by a way no higher than its lowest hop. The film wasn't annealed about it. Only whole, neutral N₂ was searched. The first starts lay within about 3.5 Å of the chosen O, and were followed wherever they relaxed to. No dispersion correction was added, which would lower a molecule's energy in the film. Its turning and rattling are treated as harmonic vibrations, which is crude in a wide void. A hop moves the defect by over 1.5 Å, or changes which anions are bonded to each other. It keeps its charge all the way, and in r²SCAN has a barrier back of at least 0.15 eV. Ways on which the charge leaves for a band weren't aimed at, and don't count. A hop may only cross the void that it's in, and leaving that can take several times as much, so the lowest doesn't show how mobile it is. It starts beside its cell's widest void, so the barriers to leaving that are probably higher than those between narrower places. A hop's barrier is r²SCAN's highest saddle over the start, with no zero-point energy or correction for images. Where it has several, those within 0.1 eV of that one were tested too, and some lower ones, as where its prefactor is large. Its rate adds the waiting time over any of them that lengthens the wait by a quarter or more in some method. An untested one may still be the slowest. A rate is along that one way, and counts no time in any minimum but the start. A hop's end may fall further. A single hop may be undone, so these aren't the activation energies of diffusion. A hop is a site's lowest of its sort in r²SCAN, even where the defect would sooner ionise. A site has no value where none of that sort was converged, and may have none where its search suggests a lower one, so those that have one needn't be typical. Nor has it one in a method in which the hop is shallow, with a filled level at its start or a counted saddle over the conduction edge or within 0.3 eV of it. Of a site's hops that end with the same sort of bonds among anions, only the lowest counts, and none does where a lower way was left unjoined. Rates are from harmonic transition-state theory with quantum modes and no thermal expansion, times Skodje and Truhlar's tunnelling factor for a parabolic barrier. A prefactor is one saddle's rate divided by exp(−barrier/kT), so it includes the zero-point energy, which the barrier leaves out. Every method's rate has r²SCAN's prefactor, in which any other mode within 15 cm⁻¹ of zero counts as 15. Two sites that lead to one form and hop count once. The methods share their sites, so they can agree on a difference that is only the sites' scatter. At 14 sites of seven such defects in two compositions, r²SCAN's search was repeated with about twice the starts and paths. Two, of F and Cl in an O's place, found lower starts and hadn't ended. Of the others' 14 lowest barriers, eight stayed within 0.05 eV, and six fell, by 3 to 23%, so a lower hop is often missed. Converged again in cells four times as large, in r²SCAN at the lower cutoff, 13 barriers moved by 0.06 eV (root mean square; 4% of their mean), and one of them by about 20%. Another, which moves 26 atoms, didn't converge there. At the same structures, 94 r²SCAN barriers, none of them O₂'s, differed in VASP by 0.05 eV (root mean square; 4% of their mean), and the oxide ion's by 9%. Against the RPA at the same structures, 131 barriers of F, Cl, N₂ and the oxide ion differed by 8% in r²SCAN, 4% in HSE06, 5% in DD-PBE0 and 14% in HISS (root mean squares, over their mean of 1.3 eV). These defects' prefactors weren't tested, and nor was the harmonic approximation. We know of no measured barrier or rate that is surely this defect's, so these values are unchecked."], "members": [{"member": "In:Ga:Zn = 0:1:1, cooled at 10 K/ps", "note": "Over 7 of 8 sites, with a standard error of about 1.49.", "r²SCAN": 1.8, "HSE06": 1.5, "DD-PBE0": 1.4, "HISS": 1.1, "HSE06, relaxed": 1.5}, {"member": "In:Ga:Zn = 1:1:1, cooled at 10 K/ps", "note": "Over 8 of 8 sites, with a standard error of about 2.35.", "r²SCAN": 0.0, "HSE06": -0.4, "DD-PBE0": -0.4, "HISS": -1.0, "HSE06, relaxed": -0.4}, {"member": "In:Ga:Zn = 2:1:1, cooled at 10 K/ps", "note": "Over 8 of 8 sites, with a standard error of about 3.31.", "r²SCAN": -1.5, "HSE06": -1.5, "DD-PBE0": -1.5, "HISS": -1.3}, {"member": "In:Ga:Zn = 3:1:1, cooled at 10 K/ps", "note": "Over 6 of 8 sites, with a standard error of about 2.57. Those that have it needn't be typical.", "r²SCAN": -4.4, "HSE06": -4.6, "DD-PBE0": -4.6, "HISS": -4.8, "HSE06, relaxed": -4.5}, {"member": "In:Ga:Zn = 4:1:1, cooled at 10 K/ps", "note": "Over 7 of 7 sites, with a standard error of about 1.93.", "r²SCAN": -1.4, "HSE06": -1.5, "DD-PBE0": -1.5, "HISS": -1.7, "HSE06, relaxed": -1.5}, {"member": "In:Ga:Zn = 10:1:1, cooled at 30 K/ps", "note": "Over 7 of 7 sites, with a standard error of about 2.13.", "r²SCAN": 2.2, "HSE06": 2.7, "DD-PBE0": 2.7, "HISS": 2.9}], "agreement": {"margin": 4.69, "all methods": {"on_each_member's_sign": {"agree": 0, "disagree": 0, "too_close_to_tell": 6}, "on_each_pair's_order": {"agree": 2, "disagree": 0, "too_close_to_tell": 13}}, "HSE06 against r²SCAN": {"on_each_member's_sign": {"agree": 0, "disagree": 0, "too_close_to_tell": 6}, "on_each_pair's_order": {"agree": 2, "disagree": 0, "too_close_to_tell": 13}, "mean_difference": -0.0833, "mean_absolute_difference_as_percent_of_the_mean_size": null, "mean_absolute_difference_in_changes_between_members_as_percent_of_their_mean_size": null}, "DD-PBE0 against r²SCAN": {"on_each_member's_sign": {"agree": 0, "disagree": 0, "too_close_to_tell": 6}, "on_each_pair's_order": {"agree": 2, "disagree": 0, "too_close_to_tell": 13}, "mean_difference": -0.1, "mean_absolute_difference_as_percent_of_the_mean_size": null, "mean_absolute_difference_in_changes_between_members_as_percent_of_their_mean_size": null}, "HISS against r²SCAN": {"on_each_member's_sign": {"agree": 0, "disagree": 0, "too_close_to_tell": 6}, "on_each_pair's_order": {"agree": 2, "disagree": 0, "too_close_to_tell": 13}, "mean_difference": -0.25, "mean_absolute_difference_as_percent_of_the_mean_size": null, "mean_absolute_difference_in_changes_between_members_as_percent_of_their_mean_size": null}, "HSE06, relaxed against r²SCAN": {"on_each_member's_sign": {"agree": 0, "disagree": 0, "too_close_to_tell": 4}, "on_each_pair's_order": {"agree": 1, "disagree": 0, "too_close_to_tell": 5}, "mean_difference": -0.225, "mean_absolute_difference_as_percent_of_the_mean_size": null, "mean_absolute_difference_in_changes_between_members_as_percent_of_their_mean_size": null}}}, {"quantity": "the mean over sites of the formation energy at charge 0, in eV", "methods_and_checks": ["Plane-wave PAW DFT in our DFT code, in periodic amorphous cells of about 72 metal atoms that a learned potential quenched and r²SCAN relaxed. r²SCAN found the structures, and the hybrids are single points there. DD-PBE0 has 1/ε∞ of exact exchange, and HISS is a double range-separated hybrid. Each site is an O that was chosen beside its cell's widest void. \"HSE06, relaxed\" is no single point, but has each structure converged again in HSE06. At each charge DFT relaxed starting structures about the site. Where a first round of those gave a form of the wanted sort, with an even number of electrons, a learned potential proposed more. The lowest form of that sort was taken, which needn't be the lowest in the cell. Where hops were searched, it then settled, step by step, into any lower minimum that it reaches with its charge kept, either over less than 0.2 eV or, if that minimum is no hop away, by a way no higher than its lowest hop. The film wasn't annealed about it. Only whole, neutral N₂ was searched. The first starts lay within about 3.5 Å of the chosen O, and were followed wherever they relaxed to. No dispersion correction was added, which would lower a molecule's energy in the film. Its turning and rattling are treated as harmonic vibrations, which is crude in a wide void. A formation energy counts from the free molecule at rest. A site that has no such form, as one that traps nothing, has no value. Two sites that lead to one form count once. The methods share their sites, so they can agree on a difference that is only the sites' scatter. At 30 sites of ten such defects in three compositions, r²SCAN's search was repeated with up to twice the starts and other random shakes. Of their 55 forms, 51 kept their energy within 0.05 eV. The other four differed by 0.3 to 0.5 eV (20 to 35% of r²SCAN's mean gap), two each way, so a search can miss a lower form. In cells four times as large, relaxed again in r²SCAN at the lower cutoff and with no new search, 55 formation energies moved by 0.13 eV, and 39 levels by 0.12 (root mean squares; both about 9% of that gap). Those of charged added O, of two holes and of two trapped electrons moved by up to 0.5. At the same structures, 16 r²SCAN levels differed in VASP by 0.04 eV, and 47 formation energies by 0.08 (root mean squares; 3 and 6% of that gap). No energy or level of this defect in an amorphous film was compared with a measurement, so those and their trends with composition are unchecked."], "members": [{"member": "In:Ga:Zn = 0:1:1, cooled at 10 K/ps", "note": "Over 8 of 8 sites, with a standard error of about 0.11. Hops were searched at 8 sites, which lets a form settle lower.", "r²SCAN": 0.83, "HSE06": 1.22, "DD-PBE0": 1.16, "HISS": 1.08, "HSE06, relaxed": 1.21}, {"member": "In:Ga:Zn = 1:1:1, cooled at 10 K/ps", "note": "Over 8 of 8 sites, with a standard error of about 0.19. Hops were searched at 8 sites, which lets a form settle lower.", "r²SCAN": 0.83, "HSE06": 1.2, "DD-PBE0": 1.17, "HISS": 1.07, "HSE06, relaxed": 1.2}, {"member": "In:Ga:Zn = 2:1:1, cooled at 10 K/ps", "note": "Over 7 of 8 sites, with a standard error of about 0.25. Hops were searched at 8 sites, which lets a form settle lower.", "r²SCAN": 0.92, "HSE06": 1.25, "DD-PBE0": 1.22, "HISS": 1.07, "HSE06, relaxed": 1.25}, {"member": "In:Ga:Zn = 3:1:1, cooled at 10 K/ps", "note": "Over 8 of 8 sites, with a standard error of about 0.15. Hops were searched at 8 sites, which lets a form settle lower.", "r²SCAN": 0.85, "HSE06": 1.22, "DD-PBE0": 1.19, "HISS": 1.07, "HSE06, relaxed": 1.21}, {"member": "In:Ga:Zn = 4:1:1, cooled at 10 K/ps", "note": "Over 7 of 7 sites, with a standard error of about 0.13. Hops were searched at 7 sites, which lets a form settle lower.", "r²SCAN": 1.0, "HSE06": 1.34, "DD-PBE0": 1.32, "HISS": 1.14, "HSE06, relaxed": 1.34}, {"member": "In:Ga:Zn = 10:1:1, cooled at 30 K/ps", "note": "Over 6 of 7 sites, with a standard error of about 0.19. Hops were searched at 7 sites, which lets a form settle lower.", "r²SCAN": 1.12, "HSE06": 1.51, "DD-PBE0": 1.49, "HISS": 1.4, "HSE06, relaxed": 1.5}], "agreement": {"margin": 0.35, "all methods": {"on_each_member's_sign": {"agree": 6, "disagree": 0}, "on_each_pair's_order": {"agree": 0, "disagree": 0, "too_close_to_tell": 15}}, "HSE06 against r²SCAN": {"on_each_member's_sign": {"agree": 6, "disagree": 0}, "on_each_pair's_order": {"agree": 0, "disagree": 0, "too_close_to_tell": 15}, "mean_difference": 0.365, "mean_absolute_difference_as_percent_of_the_mean_size": 39.5, "mean_absolute_difference_in_changes_between_members_as_percent_of_their_mean_size": null}, "DD-PBE0 against r²SCAN": {"on_each_member's_sign": {"agree": 6, "disagree": 0}, "on_each_pair's_order": {"agree": 0, "disagree": 0, "too_close_to_tell": 15}, "mean_difference": 0.333, "mean_absolute_difference_as_percent_of_the_mean_size": 36.0, "mean_absolute_difference_in_changes_between_members_as_percent_of_their_mean_size": null}, "HISS against r²SCAN": {"on_each_member's_sign": {"agree": 6, "disagree": 0}, "on_each_pair's_order": {"agree": 0, "disagree": 0, "too_close_to_tell": 15}, "mean_difference": 0.213, "mean_absolute_difference_as_percent_of_the_mean_size": 23.1, "mean_absolute_difference_in_changes_between_members_as_percent_of_their_mean_size": null}, "HSE06, relaxed against r²SCAN": {"on_each_member's_sign": {"agree": 6, "disagree": 0}, "on_each_pair's_order": {"agree": 0, "disagree": 0, "too_close_to_tell": 15}, "mean_difference": 0.36, "mean_absolute_difference_as_percent_of_the_mean_size": 38.9, "mean_absolute_difference_in_changes_between_members_as_percent_of_their_mean_size": null}}}]}